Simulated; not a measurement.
{"property": "binding of a point defect to a dislocation", "host": "Ta", "host_structure": "bcc", "dislocation": "1/2⟨111⟩ 71° mixed dislocation", "burgers_vector": "1/2⟨111⟩, 2.84 Å long", "line": "⟨111⟩", "glide_plane": "{110}", "defect": "Ag in place of Ta", "series": ["Substitutes for Ta, and its vacancy, at the 1/2⟨111⟩ 71° mixed dislocation in Ta, by defect", "Ag in place of Ta at the dislocations of Ta, by dislocation", "Substitutional Ag at the 1/2⟨111⟩ 71° mixed dislocation in bcc elements, by host"], "definition": "The defect's energy in the perfect crystal less that at its best place found at the core, each over the same cell without it, so that a positive value means attraction. The defect is defined by the atoms added and removed, and may take any shape.", "cell": "A periodic cell of 414 atoms, 8.5 Å long along the line, has two straight dislocations of opposite sign. Each lies 19 Å from the nearest other, and the cell was strained to cancel its mean normal stresses across the line, which leaves shear stresses of up to 0.2 GPa. One dislocation takes the defect.", "method": "Plane-wave PAW DFT in our DFT code, at 0 K, with no vibrations or spin–orbit coupling. Every run has a cutoff of 330 eV (the middle of its fade, and below the program's default for many elements), with our DFT code's larger frozen core for Ta, and Gaussian smearing of 0.25 eV. PBEsol relaxed the structures, at its own lattice. The values in r²SCAN and RPBE are single points on those, scaled to each one's own volume. Each supercell's energy follows our DFT code's search for lower electronic states, magnetic ones included. The reference is a perfect supercell of 216 atoms with the same length along the line. Forces are under 0.02 eV/Å, with the atoms over 11 Å across the line from the defect held, on a 1×1×2 k-mesh that is shifted by a quarter step. Half-shifted meshes of 2×2×7 and 3×3×7 in the two cells, run from the same moments with no new search, change PBEsol's binding by +0.02 eV, which is added to each method's value. They also decide between places within 0.08 eV.", "search": "At the core the learned potential PET-MAD made 33 relaxations, from unlike sites and from random leaps. DFT relaxed 5 structures: the lowest of those and some sites picked for their strain or bonding. The perfect crystal was searched likewise, with 1 in DFT.", "known_errors": "This kind of calculation narrowly missed its check against measurements. r²SCAN gave 9 of 13 bindings within a factor of 1.5 (median error 18%), while H in Al, N in Fe, O in Ta and Ag in Al were 36 to 70% too weak. Differences between like cases had 13 of 16 signs right, but a median error of 53%, where 50% was allowed. That covers only the hosts Al, Fe, Ni, Cu, Ag, Ta and W. In a test with embedded-atom potentials, this cell bound a vacancy 14% more strongly in W and 15% more strongly in Fe than a cell over twice as wide. In 5 DFT repeats, a line at least half as long again changed the binding by 0.015 eV (3%) on average. In 11 random cases, a search twice as wide and from another seed changed none by over 0.03 eV (3%). On nine bindings in Al, Cu, Mo and W, eight of them in smaller cells, r²SCAN in VASP differed by 0.012 eV (2%) on average, and by at most 0.035 eV (9%). On 27 in Al, Nb and Ta it differed by 0.029 eV (4%) on average, and most for Fe, whose moments differed too: by 0.12 eV (14%) in Ta, and by 0.23 eV in Nb, where our DFT code found no binding. In 58 tests of r²SCAN, PBEsol and RPBE on small cells, these settings gave forces within 0.5% of those at 600 eV with the default cores.", "binding_energy_eV": {"PBEsol": 0.16, "r²SCAN": 0.22, "RPBE": 0.19}, "agreement": "All find attraction. They span 0.06 eV, or 32% of their mean size.", "by_place": {"about": "PBEsol's binding at each unlike place that it relaxed, on the relaxations' mesh, plus the finer meshes' change of the best place's binding. So the other rows can be 0.1 eV off.", "columns": ["x from the core's middle (Å)", "y", "the clean site's volume (% over the crystal's)", "nearest atoms", "binding (eV)"], "rows": [[-1.2, -0.7, -4.4, "12 Ta at 2.63–3.26 Å", 0.16], [1.2, -0.7, -4.3, "12 Ta at 2.63–3.27 Å", 0.17], [-3.7, -0.5, -1.4, "12 Ta at 2.66–3.31 Å", 0.02], [-2.6, -12.3, -0.2, "14 Ta at 2.86–3.30 Å", 0.01, "between the dislocations"], [-1.5, 1.9, 9.8, "13 Ta at 2.82–3.49 Å", -0.09]]}, "structures_in_PBEsol": {"about": "Of the main states. Atoms are given in Å from the guest, with z along the line, and at the core y normal to {110}. The crystal's nearest neighbours are 2.84 Å apart. A Löwdin charge depends on its basis, and suits only a comparison of the two places.", "clean_core": {"atoms_unlike_the_crystal's_by_common_neighbour_analysis_in_2.84_ang_of_line": {"other": 4}}, "at_the_core": {"ang_from_the_core's_middle": 1.4, "side": "the extra half-plane's (compressed)", "clean_site's_Voronoi_volume_percent_over_the_crystal's": -4.4, "nearest_atoms": "12 Ta at 2.63–3.26 Å", "ang_off_its_site": 0.12, "host_atoms_that_moved_over_0.3_bonds": 0, "Lowdin_charge_e": 0.68, "moment_added_to_the_cell_muB": 0.0, "atoms": ["Ag 0.00 0.00 0.00", "Ta -2.45 0.30 -0.91", "Ta 2.41 0.16 1.04", "Ta 1.25 -2.33 -0.93", "Ta -1.32 -2.24 1.05", "Ta 0.06 0.09 2.83", "Ta 0.03 0.09 -2.86", "Ta -0.26 2.57 1.34", "Ta 2.39 0.13 -1.77", "Ta -0.24 2.56 -1.50", "Ta -2.38 0.30 1.93", "Ta -1.32 -2.22 -1.82", "Ta 1.26 -2.30 1.93", "Ta 2.85 2.62 -0.27", "Ta -3.19 2.71 0.29"]}, "in_the_perfect_crystal": {"nearest_atoms": "14 Ta at 2.87–3.29 Å", "ang_off_its_site": 0.0, "host_atoms_that_moved_over_0.3_bonds": 0, "Lowdin_charge_e": 0.66, "moment_added_to_the_cell_muB": 0.0, "atoms": ["Ag 0.00 0.00 0.00", "Ta 0.00 0.00 2.87", "Ta 0.00 0.00 -2.87", "Ta -1.36 2.35 0.96", "Ta 1.36 -2.35 -0.97", "Ta -2.72 0.00 -0.97", "Ta 2.72 0.00 0.96", "Ta -1.37 -2.35 0.97", "Ta 1.37 2.35 -0.97", "Ta 1.34 2.33 1.89", "Ta -1.34 -2.33 -1.89", "Ta 1.34 -2.33 1.90", "Ta -1.34 2.33 -1.90", "Ta -2.69 0.00 1.90", "Ta 2.69 0.00 -1.90"]}}, "run_times": ["PBEsol relaxation of the host alone in the dipole's cell, with a search for lower electronic states, in our DFT code (414 atoms): 94 s on one H200.", "a search of a defect's sites and shapes, with the learned potential PET-MAD, 2 runs (216 to 414 atoms): 89 to 125 s each on 16 vCPUs (AMD EPYC).", "PBEsol relaxation of the defect in the dipole's cell, with a search for lower electronic states, in our DFT code, 5 runs (414 atoms): 84 to 90 s each on one H100.", "PBEsol single point of the host alone in the dipole's cell, on a finer mesh, in our DFT code (414 atoms): 33 s on one H200.", "PBEsol single point of the defect in the dipole's cell, on a finer mesh, in our DFT code, 2 runs (414 atoms): 29 to 30 s each on one H100.", "r²SCAN single point of the defect in the dipole's cell, with a search for lower electronic states, in our DFT code (414 atoms): 125 s on one H100.", "r²SCAN single point of the host alone in the dipole's cell, with a search for lower electronic states, in our DFT code (414 atoms): 128 s on one H100.", "RPBE single point of the defect in the dipole's cell, with a search for lower electronic states, in our DFT code (414 atoms): 70 s on one H100.", "RPBE single point of the host alone in the dipole's cell, with a search for lower electronic states, in our DFT code (414 atoms): 69 s on one H200.", "PBEsol relaxation of the host alone in the perfect supercell, with a search for lower electronic states, in our DFT code (216 atoms): 680 s on 16 vCPUs (AMD EPYC).", "PBEsol relaxation of the defect in the perfect supercell, with a search for lower electronic states, in our DFT code (216 atoms): 29 s on one H100.", "PBEsol single point of the host alone in the perfect supercell, on a finer mesh, in our DFT code (216 atoms): 20 s on one H200.", "PBEsol single point of the defect in the perfect supercell, on a finer mesh, in our DFT code (216 atoms): 20 s on one H100.", "r²SCAN single point of the defect in the perfect supercell, with a search for lower electronic states, in our DFT code (216 atoms): 43 s on one H100.", "r²SCAN single point of the host alone in the perfect supercell, with a search for lower electronic states, in our DFT code (216 atoms): 1,587 s on 16 vCPUs (AMD EPYC).", "RPBE single point of the defect in the perfect supercell, with a search for lower electronic states, in our DFT code (216 atoms): 26 s on one H100.", "RPBE single point of the host alone in the perfect supercell, with a search for lower electronic states, in our DFT code (216 atoms): 688 s on 16 vCPUs (AMD EPYC)."]}